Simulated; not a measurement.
{"formula": "W4Al17", "space_group": "C2/c", "property": "orbital make-up of the electronic states", "method": {"name": "r²SCAN, with Löwdin's projections of the states", "program": "our DFT code", "known_error": "In our tests on 61 crystals, our DFT code and VASP agreed within 0.05 eV on a centre and 1 point on a share nine times in ten, but another choice of orbitals often changes a share by 10 to 60% of itself, and typically moves a centre by 0.1 eV, or by 0.3 for an early metal's d and 0.7 for a metal's p."}, "notes": ["Our DFT code projects the states on free atoms' orbitals, made orthogonal by Löwdin's method, and our own script averages over energy, so counts and shares are approximate.", "A shell's centre is the mean energy of the middle 80% of its filled states, over all its element's atoms, and its marks are the means around their 10% and 90% points. Its count includes its share of the bonds, so a formally empty shell has one too.", "Energies are from the Fermi level, and states are counted down to −17 eV. A shell may have gaps between its marks, so its centre is a mean and needn't be a level. Weight in a distant band can pull a mark far out, and the centre too.", "Densities of states are of both spins, and are converged to about 5%, except beside narrow peaks and in dips. Those at the Fermi level are averaged over about 0.1 eV, so beside a steep edge they take in its tail.", "The rest of the states lies in shells that aren't named, such as most elements' outer s, or in no orbital, as between the atoms. Most metals' empty p shells aren't projected on, so their neighbours' counts and shares take in part of that weight.", "These states are calculated without spin–orbit coupling, which would split W 5d."], "structure": {"cell": {"a": 9.144, "b": 4.892, "c": 28.691, "beta": 96.59}, "sites": [["W", "8f", 0.1135, 0.1419, 0.4594], ["W", "8f", 0.2048, 0.3433, 0.8204], ["Al", "4e", 0, 0.8146, 0.25], ["Al", "8f", 0.0311, 0.3275, 0.2009], ["Al", "8f", 0.0599, 0.1715, 0.6556], ["Al", "8f", 0.0966, 0.317, 0.1058], ["Al", "8f", 0.1268, 0.3613, 0.0068], ["Al", "8f", 0.124, 0.1639, 0.5546], ["Al", "8f", 0.1343, 0.3462, 0.914], ["Al", "8f", 0.1831, 0.1619, 0.3695], ["Al", "8f", 0.2273, 0.1577, 0.2729]], "relaxed_in": "r²SCAN", "starting_structure": "a guess, made by putting other elements into another crystal's structure, and relaxing or resizing it with learned potentials"}, "values": {"filled_shells": {"W 5d": {"electrons_per_atom": 5.5, "centre_eV": -2.22, "lower_mark_eV": -5.2, "upper_mark_eV": -0.7}, "Al 3p": {"electrons_per_atom": 2.1, "centre_eV": -4.33, "lower_mark_eV": -8.7, "upper_mark_eV": -1.2}}, "states_at_the_fermi_level_per_eV_per_atom": 0.23, "mean_states_per_eV_per_atom_in_ranges_from_the_fermi_level": {"−1.5 to 0 eV": 0.48, "−0.3 to 0 eV": 0.27, "0 to 0.3 eV": 0.13, "0 to 1.5 eV": 0.25}, "shares_at_the_fermi_level_percent": {"W 5d": 51, "Al 3p": 36, "the rest": 13}, "states_at_the_fermi_level_per_eV_per_atom_of_its_element": {"W 5d": 0.63, "Al 3p": 0.1}}, "ground_state": {"method": "r²SCAN", "program": "our DFT code", "energy_above_hull_meV_per_atom": 8, "magnetic_order": "none"}, "notes_on_the_results": {"notes": ["Within 1.5 eV of the Fermi level the density of states, per eV and atom and averaged over about 0.1 eV, is highest (0.89) at −1.30 eV. Within 1.5 eV of the Fermi level it is lowest (0.098) at +0.25 eV."]}, "run_times": {"this_property": ["Our DFT code, r²SCAN single point with density of states (42 atoms, 8×8×8 k-mesh, 15×15×15 k-mesh for the density of states): 11 min on 16 vCPUs (AMD EPYC)."]}}